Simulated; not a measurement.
{"series": "Local modes of N_C–H_i(0) across hosts", "what_changes": "the host", "about": "These values are gathered from the members' own records, and the series may have further members that aren't given here. A pair of members is compared in the methods that have both. The methods disagree on it if two put it in opposite orders, each by more than any stated margin, and it's otherwise too close to tell if one is within that margin. Signs are counted likewise. A percentage is null where the mean size is within the margin. Agreement between methods doesn't show that they're right.", "quantities": [{"quantity": "the harmonic wavenumber of the highest local vibrational mode of the defect's light atoms and their neighbours, in cm⁻¹", "methods_and_checks": ["Plane-wave PAW DFT in VASP, by finite displacements, in cells of 64 to 224 sites. Each method relaxes the defect itself, on one fixed lattice. A mode counts as local only outside the host's phonon bands, so a defect with none may still vibrate faster than one whose mode lies in a gap between them. Another method's value is for the mode that is highest in r²SCAN, though it may not be that method's own highest. It's r²SCAN's value times their ratio, which may be from a smaller cell or fewer k-points. A small v is a vacancy. For modes of H, r²SCAN passed a check against 43 measured lines, mostly stretches, in Si, Ge, III–V and II–VI compounds and oxides. Taking the anharmonic fundamental where one is given, it was 3.3% off on average and 12% at worst, and its changes between defects in one host were 15% off, with the right sign in all 61 that were over 3%. Ten of those stretches have only a harmonic value, which was 5% too high on average. With the same anharmonic shifts, HSE06 was about 4% off (mostly too high), PBEsol 6% (mostly too low) and RPBE 3%."], "members": [{"member": "3C-SiC", "note": "In r²SCAN it lies 71% above the host's phonon bands. The light atom with the largest share is H (96%), which is nearest to Si at 1.70 Å and Si at 1.70 Å.", "r²SCAN": 1650.0, "HSE06": 1658.0, "PBEsol": 1587.0, "RPBE": 1598.0}, {"member": "4H-SiC", "note": "In r²SCAN it lies 83% above the host's phonon bands. The light atom with the largest share is H (97%), which is nearest to Si at 1.66 Å and Si at 1.67 Å.", "r²SCAN": 1747.0, "HSE06": 1741.0, "PBEsol": 1676.0, "RPBE": 1692.0}, {"member": "diamond", "note": "In r²SCAN it lies 149% above the host's phonon bands. The light atom with the largest share is H (94%), which is nearest to C at 1.04 Å and N at 1.30 Å.", "r²SCAN": 3359.0, "HSE06": 3402.0, "PBEsol": 3263.0, "RPBE": 3325.0}], "agreement": {"margin": 10.0, "all methods": {"on_each_member's_sign": {"agree": 3, "disagree": 0}, "on_each_pair's_order": {"agree": 3, "disagree": 0}}, "HSE06 against r²SCAN": {"on_each_member's_sign": {"agree": 3, "disagree": 0}, "on_each_pair's_order": {"agree": 3, "disagree": 0}, "mean_difference": 15.0, "mean_absolute_difference_as_percent_of_the_mean_size": 0.8, "mean_absolute_difference_in_changes_between_members_as_percent_of_their_mean_size": 2.9}, "PBEsol against r²SCAN": {"on_each_member's_sign": {"agree": 3, "disagree": 0}, "on_each_pair's_order": {"agree": 3, "disagree": 0}, "mean_difference": -76.7, "mean_absolute_difference_as_percent_of_the_mean_size": 3.4, "mean_absolute_difference_in_changes_between_members_as_percent_of_their_mean_size": 1.9}, "RPBE against r²SCAN": {"on_each_member's_sign": {"agree": 3, "disagree": 0}, "on_each_pair's_order": {"agree": 3, "disagree": 0}, "mean_difference": -47.0, "mean_absolute_difference_as_percent_of_the_mean_size": 2.1, "mean_absolute_difference_in_changes_between_members_as_percent_of_their_mean_size": 1.2}}}]}